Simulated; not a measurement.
{"formula": "CaHfSe3", "space_group": "P6_3/mmc", "property": "lattice thermal conductivity", "of": {"temperature_K": 300}, "method": {"name": "harmonic phonons by finite displacements in r²SCAN+rVV10", "program": "Our DFT code for the forces and phonopy 4.13 for the interpolation, with our own scripts for the force constants and sums", "known_error": "In our tests of r²SCAN, 11 of 136 crystals with a measured structure had an imaginary mode, and in 7 crystals whose lowest mode was at 20i to 73i cm⁻¹, VASP's lay within 9 cm⁻¹ of it."}, "notes": ["The electrons are smeared by 0.15 eV, which weakens any anomaly that comes from the Fermi surface.", "In a metal an imaginary mode can depend on the functional: in our test on a compound without moments, one of about 70i cm⁻¹ in r²SCAN was a real 75 in PBEsol.", "The k-points can move a metal's low modes far: in our tests a denser mesh raised one by half in one metal, and made a large imaginary one real in another.", "The values leave out spin–orbit coupling."], "caution": "Some of these results are doubtful; see the notes after them.", "values": {"conductivity_W_per_m_K": null}, "structure": {"cell": {"a": 6.953, "c": 6.274}, "sites": [["Ca", "2c", "1/3", "2/3", 0.25], ["Hf", "2a", 0, 0, 0], ["Se", "6h", 0.8238, 0.6476, 0.25]], "relaxed_in": "r²SCAN+rVV10", "starting_structure": "a guess, made by putting other elements into a known structure and scaling its cell"}, "ground_state": {"method": "r²SCAN+rVV10", "program": "our DFT code", "energy_above_hull_meV_per_atom": 359, "magnetic_order": "none"}, "notes_on_the_results": {"notes": ["No conductivity was calculated, since the Boltzmann equation needs every phonon to be real.", "The imaginary modes weren't calculated again with more k-points, although too few can make one where the bands are steep.", "There are imaginary modes at 4 of the 4 wavevectors that were calculated. The lowest calculated mode is 100i cm⁻¹ at Γ. It has 100% of its kinetic energy on Se, and moves the atoms mostly perpendicular to c. Se moves furthest. So the crystal, as calculated, would distort at 0 K, unless zero-point motion prevents it. Heat can make such a structure stable, which harmonic phonons can't show.", "The remaining notes are on the crystal's structure and ground state.", "The ground state's bands, in r²SCAN+rVV10, touch or overlap only slightly, and that functional can close a real gap."]}, "run_times": {"this_property": ["Our DFT code, r²SCAN+rVV10 single point (10 atoms, 384 k-points): 34 s on 4 vCPUs (AMD EPYC).", "Our DFT code, r²SCAN+rVV10 single point, 19 runs: from 32 s (10 atoms, 384 k-points) to 1.8 min (20 atoms, 192 k-points) on 16 vCPUs (AMD EPYC), summing to 24 min.", "phonopy, phonon spectrum and thermal properties from given force constants (10 atoms): 2 s on 4 vCPUs (Intel Xeon).", "phonopy, phonon density of states from given force constants (10 atoms): 2 s on 4 vCPUs (Intel Xeon).", "Together these used 6.3 vCPU-hours."]}}